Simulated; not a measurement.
{"formula": "MnTeI", "space_group": "Pmmn", "property": "Bader charges", "method": {"name": "r²SCAN+rVV10, with Bader's analysis of the density", "program": "our DFT code", "known_error": "In our tests on over 100 crystals, our DFT code's and VASP's mean charges of an element differed by 0.01 e in the median, and by about 0.3 e at most, in perchlorates, where our DFT code's match a calculation with all the electrons."}, "notes": ["A Bader charge is not an oxidation state: in a salt it's usually smaller, and in an alloy it also counts how the atoms share the space.", "Our own script averages the atoms' charges, and gives any maximum of the density on a bond between two like atoms of a non-metal or metalloid to those atoms.", "Electrons between the atoms, as in an electride, count as an atom's unless the density has a maximum there.", "The values leave out spin–orbit coupling.", "The remaining notes are on the crystal's structure and ground state.", "Without a U, r²SCAN+rVV10 can turn an insulating oxide or halide with moments into a metal.", "r²SCAN+rVV10 can give a metal moments that are too large, or that the real one lacks, and can choose the wrong order.", "r²SCAN's large moments on Mn made several metals' volumes over 5% too large in our tests."], "caution": "The crystal's structure or ground state is in some doubt; see the notes after the results.", "values": {"mean_charges_e": {"Mn": 1.02, "Te": -0.57, "I": -0.46}, "mean_basin_volumes_Å3": {"Mn": 12.8, "Te": 35.8, "I": 41.2}}, "structure": {"origin_choice": 2, "cell": {"a": 3.9, "b": 5.719, "c": 8.055}, "sites": [["Mn", "2a", 0.25, 0.25, 0.1355], ["Te", "2b", 0.25, 0.75, 0.1071], ["I", "2b", 0.25, 0.75, 0.6245]], "relaxed_in": "r²SCAN+rVV10", "starting_structure": "a guess, made by putting other elements into a structure that a learned potential had relaxed, and scaling its cell"}, "ground_state": {"method": "r²SCAN+rVV10", "program": "our DFT code", "energy_above_hull_meV_per_atom": 88, "magnetic_order": "ferromagnetic"}, "notes_on_the_results": {"notes": ["The remaining notes are on the crystal's structure and ground state.", "The crystal's relaxation moved far from the starting structure."]}, "run_times": {"this_property": ["Our DFT code, r²SCAN+rVV10 single point with Bader charges (6 atoms, 490 k-points, spin-polarised): 56 s on 16 vCPUs (Intel Xeon)."]}}